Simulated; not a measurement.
{"what": "One Ar atom of 25 eV hits Si(110), with one H on each top Si atom, along the normal, as an ion from a plasma would", "aimed_at": "a point 0.1 Å from the highest Si atom", "series": "Other records change one of the energy, the projectile, the angle, the aim and the surface.", "method": "Born–Oppenheimer dynamics on r²SCAN forces from plane-wave PAW DFT in VASP, at a cutoff of 400 eV, with the PAW files Si_GW, H_GW and Ar_GW, the Γ point, Gaussian smearing of 0.08 eV and no dipole correction. Our script moved the atoms by velocity Verlet, with a varying time step. The slab was relaxed in r²SCAN, to forces of 0.02 eV/Å, and starts at rest, with no thermal or zero-point motion. The Ar arrives as a neutral atom with 25 eV far from the surface, and stands for an ion that has been neutralised on its way in. The atoms at the slab's back are on weak springs, with friction and a mass of at least 16 daltons, so that they take up the shock as a deep solid would. Atoms over 6.3 Å to the side of the first contact have a weaker friction, which takes up what would have spread sideways, unless the projectile has touched them or they're off their sites. Spin-polarised states are tried as atoms come loose. They're also tried every 70 steps while a bond is broken. If a trial's state is lower, and the atom or group that gains the moment is loose, that gets the difference back as motion, having been pulled back by too high a state. Otherwise the difference is lost. Whatever comes clear of the slab is taken out of the cell, and its energy is corrected for the rest of its way by calculating it and the slab apart. The run ends 60 fs after the last atom had 1 eV or was on its way out, or at a limit of time or steps. It goes on for up to 510 fs after the hardest collision while a halogen, or a projectile heavier than He, is driven in and most of the energy is potential, since it may then rebound. If a bond has changed, an atom other than H is over 2 Å from its place, or the slab has gained or lost an atom, it's then relaxed with its back held, which is a sudden quench.", "surface": "The slab was cut from the bulk crystal, with 5 atomic layers and an H-capped back. The lowest layer and its H are held. For this impact it was repeated sideways, to 2 times the area and thickened by 1.9 Å of its crystal. The cell is Si₁₄₄H₄₈, over 251 Å², and 12.0 Å thick. Here only 48 atoms count as its back, and the rest are free.", "known_errors": "This is one trajectory, and no yield or mean. The first collision changes smoothly with the aim and the energy, but what leaves and what damage stays can change wholly with a shift of a few tenths of an Å, as a real surface's vibrations would bring. The surface is undamaged, where one under a plasma is soon disordered. The electrons stay in their ground state, so an ion's neutralisation energy and any heating of the electrons are left out. Along the part of its path that lies no more than 1 Å outside the slab, Lindhard and Scharff's formula puts the projectile's loss to them at 0.5 eV (2% of its energy), which is only a rough guide for so slow an atom. The usual cells' sizes and frictions were tested with the learned potential NEP89 and a ZBL repulsion, on 780 impacts of Ar at 25 to 75 eV on 13 surfaces, against cells of about 800 to 1,500 atoms, which for the amorphous ones were wider but no deeper. The projectile's fate was the same in 97%, and the energy that it kept differed by a mean 0.4% of the impact's. Where either cell lost an atom off its top, both lost as many in about 70%. The counts of broken bonds differed by 28% of their mean. This sort of impact hasn't been checked against measurements.", "depths": "Depths count down from the host's top, which is the highest atom of its own elements in the slab at rest, outside any loose molecule, and are negative above that. Bonds are judged by distance.", "first_atoms_near_the_line_of_flight_in_r²SCAN": [{"atom": "H", "depth_Å": -1.21, "off_the_line_by_Å": 0.91, "bonded_to": "1 Si", "its_shortest_bond_Å": 1.5, "Bader_charge_e": -0.61}, {"atom": "Si", "depth_Å": 0.0, "off_the_line_by_Å": 0.1, "bonded_to": "3 Si and 1 H", "its_shortest_bond_Å": 1.5, "Bader_charge_e": 0.6}, {"atom": "Si", "depth_Å": 1.91, "off_the_line_by_Å": 1.41, "bonded_to": "4 Si", "its_shortest_bond_Å": 2.35}, {"atom": "Si", "depth_Å": 3.83, "off_the_line_by_Å": 0.1, "bonded_to": "4 Si", "its_shortest_bond_Å": 2.35}], "outcome_in_r²SCAN": "The Ar is reflected, and keeps 0.79 eV (3.2% of its energy). Nothing else leaves within 381 fs. Once relaxed, atoms of the slab that have moved by over 1 Å: 4 Si and 3 H (the deepest began 1.9 Å beneath the host's top), of which 3 took a like atom's place (1 with no change of bonds, as when a group turns). The furthest move is 5.91 Å. Bonds between its remaining atoms that are broken: 6 Si–Si and 1 Si–H. New ones: 7 Si–Si and 1 Si–H (1.49 to 2.62 Å).", "the_trajectory_in_r²SCAN": {"fs": 381, "steps": 345, "the_projectile's_greatest_depth_Å": -0.91, "its_closest_approaches_Å": {"H": 1.93, "Si": 1.56}, "falls_to_a_lower_electronic_state": ["0.23 eV at 79 fs"], "what_came_clear": [{"what": "Ar", "through": "the top", "clear_after_fs": 322, "kinetic_energy_far_away_eV": 0.79, "degrees_from_the_normal": 22, "turned_by_degrees": 158, "cost_of_the_rest_of_its_way_when_taken_out_eV": 0.02}], "greatest_kinetic_energy_of_one_of_the_slab's_atoms_eV": {"Si": {"in_the_trajectory": 11.55, "from_a_head-on_collision_of_two_free_atoms": 24.24}, "H": {"in_the_trajectory": 1.72, "from_a_head-on_collision_of_two_free_atoms": 2.4}}, "where_the_energy_is_at_the_end_eV": {"the_motion_of_all_that_left": 0.79, "the_motion_of_all_that_stayed": 6.58, "potential_energy": 12.89, "taken_up_by_friction": 4.51, "lost_in_changes_of_electronic_state": 0.23, "lost_by_the_total's_error": -0.01}, "some_steps": {"columns": ["fs", "the projectile's depth, Å", "its kinetic energy, eV", "its nearest atom, Å", "the slab's kinetic energy, eV", "the potential energy, eV"], "rows": [[1.2, -4.04, 25.01, "H 2.97", 0.0, -0.01], [7.1, -3.39, 24.85, "H 2.38", 0.01, 0.14], [13.1, -2.74, 23.77, "H 1.96", 0.17, 1.05], [19.7, -2.05, 20.37, "Si 2.09", 1.27, 3.32], [26.9, -1.41, 10.8, "Si 1.59", 2.8, 11.42], [28.4, -1.31, 7.79, "Si 1.56", 4.56, 12.69], [58.4, -0.92, 0.42, "H 2.52", 13.29, 11.26], [92.0, -1.07, 0.83, "H 3.01", 7.01, 16.85], [153.1, -1.5, 0.67, "H 2.52", 5.96, 17.55], [189.8, -1.82, 0.52, "H 2.51", 8.2, 14.82], [227.1, -2.29, 0.64, "H 2.59", 7.1, 15.19], [292.1, -3.42, 0.8, "H 3.10", 6.86, 14.44], [333.0, null, null, null, 7.02, 13.44], [374.3, null, null, null, 6.6, 13.01]]}}, "the_hardest_collision": {"about": "The step with the greatest force on the projectile, before anything had left. Its potential energy counts from the slab at rest and the projectile far away, and is a single point in each method on r²SCAN's structures. ", "fs": 28.4, "depth_Å": -1.31, "nearest_atom": "Si", "distance_Å": 1.56, "r²SCAN_force_eV_per_Å": 32.9, "the_projectile's_kinetic_energy_eV": 7.79, "potential_energy_eV": {"r²SCAN": 12.69, "r²SCAN+rVV10": 12.53, "PBEsol": 11.93, "RPBE": 13.08}, "the_methods'_spread": "1.15 eV, which is 5% of the impact's energy"}, "afterwards": {"about": "The slab was relaxed in r²SCAN to forces of 0.07 eV/Å, which can leave a few tenths of an eV of strain. The lasting energy is that of this slab, and of each atom or group that was taken out, relaxed and at rest, over the untouched slab's and the free projectile's. The other methods' are single points on r²SCAN's structures. One k-point couples the damage to its periodic images, so each method's value includes +0.03 eV, by which a shifted 2×2 mesh changes r²SCAN's on the same structures.", "lasting_energy_eV (negative is downhill)": {"r²SCAN": 4.61, "r²SCAN+rVV10": 4.58, "PBEsol": 3.88, "RPBE": 4.13}, "methods_on_its_sign": "they agree", "starting_places_with_no_like_atom_within_1_Å": "2 Si and 2 H", "the_furthest_moves_of_over_1_Å": ["H from -0.09 -0.91 1.21 to 2.76 3.26 -1.85", "Si from -0.09 -0.03 0.00 to 0.15 3.49 -2.84", "H from 1.83 2.18 1.22 to 0.31 -0.78 1.14", "Si from 1.83 1.31 0.00 to -0.04 -0.09 -0.14", "Si from 1.83 2.68 -1.91 to 1.63 1.35 -0.95", "Si from -0.09 4.03 -1.91 to 0.45 3.43 -0.65", "H from -0.09 4.53 1.21 to -0.05 5.19 1.98"]}, "starting_structure": {"about": "36 atoms at and beneath the first contact, relaxed in r²SCAN. All places are in Cartesian Å, with x and y from the aim, and z from the host's top. The line of flight crosses x = y = 0 at z = 0.00.", "cell": [[11.531, 10.872, 0.0], [-11.531, 10.872, 0.0], [0.0, 0.0, 26.0]], "r²SCAN_gap_on_these_k-points_eV": 1.18, "atoms": ["H -0.09 -0.91 1.21", "H 1.83 2.18 1.22", "H -2.02 2.18 1.21", "H 1.83 -3.26 1.21", "H -2.01 -3.25 1.21", "H 3.75 -0.91 1.21", "H -3.94 -0.91 1.21", "H -0.09 4.53 1.21", "Si -0.09 -0.03 0.00", "Si 1.83 1.31 0.00", "Si -2.02 1.31 0.00", "Si 3.75 -0.03 0.00", "Si -3.94 -0.03 0.00", "Si 1.83 -4.13 0.00", "Si -2.02 -4.13 0.00", "Si -0.09 5.40 0.00", "Si -0.09 -5.47 0.00", "Si 5.67 1.31 0.00", "Si -0.09 -1.40 -1.91", "Si 1.83 2.68 -1.91", "Si 1.83 -2.76 -1.91", "Si -2.02 2.68 -1.91", "Si -2.01 -2.76 -1.91", "Si 3.75 -1.40 -1.91", "Si -0.09 4.03 -1.91", "Si -3.94 -1.40 -1.91", "Si 3.75 4.03 -1.91", "Si -3.94 4.03 -1.91", "Si -0.09 -0.04 -3.83", "Si 1.83 1.32 -3.83", "Si -2.02 1.32 -3.83", "Si 3.75 -0.04 -3.83", "Si -3.94 -0.04 -3.83", "Si 1.83 -4.12 -3.83", "Si -2.02 -4.12 -3.83", "Si -0.09 -1.40 -5.75"]}, "run_times": ["r²SCAN relaxation in VASP (192 atoms): 726 s on 32 vCPUs (AMD EPYC).", "single points of a free atom or molecule in VASP, in several spin states (r²SCAN) (1 atoms): 32 s on 16 vCPUs (AMD EPYC).", "a leg of a r²SCAN trajectory in VASP, 5 runs (193 atoms): 6,112 to 7,370 s each on 32 vCPUs (AMD EPYC, Intel Xeon).", "r²SCAN relaxation in VASP, after an impact (192 atoms): 4,935 s on 32 vCPUs (AMD EPYC).", "single points in VASP (r²SCAN, r²SCAN+rVV10, PBEsol, RPBE), 3 runs (192 to 193 atoms): 376 to 423 s each on 32 vCPUs (AMD EPYC).", "single points of a free atom or molecule in VASP, in several spin states (r²SCAN, r²SCAN+rVV10, PBEsol, RPBE) (1 atoms): 54 s on 16 vCPUs (AMD EPYC).", "single point in VASP (r²SCAN), 2 runs (192 atoms): 432 to 495 s each on 32 vCPUs (Intel Xeon).", "r²SCAN single point in VASP, with Bader's charges by critic2 (192 atoms): 354 s on 32 vCPUs (AMD EPYC)."]}